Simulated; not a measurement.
{"series": "Interstitials at the intrinsic stacking fault on (1 1 1) in zinc-blende InP", "what_changes": "the guest", "about": "These values are gathered from the members' own records, and the series may have further members that aren't given here. A pair of members is compared in the methods that have both. The methods disagree on it if two put it in opposite orders, each by more than any stated margin, and it's otherwise too close to tell if one is within that margin. Signs are counted likewise. A percentage is null where the mean size is within the margin. Agreement between methods doesn't show that they're right.", "quantities": [{"quantity": "the segregation energy on the lowest site found in the fault's own layers, in eV", "methods_and_checks": [{"for": ["interstitial H, at a charge of +1", "interstitial Li, at a charge of +1", "interstitial Na, at a charge of +1", "interstitial Cu, at a charge of +1"], "about": "Each energy is against a site far from the fault, and is negative where the fault binds the guest. The fault is polar: in r²SCAN an electron's potential energy steps by +0.033 eV across it, as the height rises towards the cation face. So a positive guest lies 0.033 eV higher anywhere below the fault, until free carriers screen the step. Its energies are shifted to count from the crystal on the other side, with the repeated cell's own field taken out. Every method takes r²SCAN's step, so they agree more than they otherwise would. r²SCAN relaxed a member in VASP 6.6.1, with plane waves and PAW, and any other functional is a single point on that structure, scaled to its own volume but for HSE06, which had one k-point and adds r²SCAN's change from that to its mesh. No segregation energy has been checked against a measurement. Any checks and tests that are quoted were made in another program, our DFT code, on like cells. On 33 cases in semiconductors, the two programs' segregation energies differed on average by 0.005 eV (2%) in r²SCAN and 0.004 (2%) in HSE06, and at most by 0.04 of 1.5 eV."}, {"for": ["interstitial He, neutral"], "about": "Each energy is against a site far from the fault, and is negative where the fault binds the guest. r²SCAN relaxed a member in VASP 6.6.1, with plane waves and PAW, and any other functional is a single point on that structure, scaled to its own volume but for HSE06, which had one k-point and adds r²SCAN's change from that to its mesh. No segregation energy has been checked against a measurement. Any checks and tests that are quoted were made in another program, our DFT code, on like cells. On 33 cases in semiconductors, the two programs' segregation energies differed on average by 0.005 eV (2%) in r²SCAN and 0.004 (2%) in HSE06, and at most by 0.04 of 1.5 eV."}], "members": [{"member": "interstitial H, at a charge of +1", "r2SCAN": -0.043, "HSE06": -0.047, "PBEsol": -0.044}, {"member": "interstitial He, neutral", "r2SCAN": -0.17, "HSE06": -0.186, "PBEsol": -0.167}, {"member": "interstitial Li, at a charge of +1", "r2SCAN": 0.193, "HSE06": 0.199, "PBEsol": 0.157}, {"member": "interstitial Na, at a charge of +1", "r2SCAN": -0.275, "HSE06": -0.261, "PBEsol": -0.293}, {"member": "interstitial Cu, at a charge of +1", "r2SCAN": -0.008, "HSE06": 0.023, "PBEsol": 0.003}], "agreement": {"margin": 0.01, "all methods": {"on_each_member's_sign": {"agree": 4, "disagree": 0, "too_close_to_tell": 1}, "on_each_pair's_order": {"agree": 10, "disagree": 0}}, "HSE06 against r2SCAN": {"on_each_member's_sign": {"agree": 4, "disagree": 0, "too_close_to_tell": 1}, "on_each_pair's_order": {"agree": 10, "disagree": 0}, "mean_difference": 0.0062, "mean_absolute_difference_as_percent_of_the_mean_size": 10.3, "mean_absolute_difference_in_changes_between_members_as_percent_of_their_mean_size": 10.2}, "PBEsol against r2SCAN": {"on_each_member's_sign": {"agree": 4, "disagree": 0, "too_close_to_tell": 1}, "on_each_pair's_order": {"agree": 10, "disagree": 0}, "mean_difference": -0.0082, "mean_absolute_difference_as_percent_of_the_mean_size": 10.0, "mean_absolute_difference_in_changes_between_members_as_percent_of_their_mean_size": 10.5}}}]}